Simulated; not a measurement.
{"material": "P4₂/mnm MnF₂(100) on P6₃/mmc BN(0001)", "family": "junctions of semiconductors and insulators", "design": {"substrate": "BN", "film": "MnF2", "fit": 1}, "method": "One abrupt interface between two stoichiometric slabs in vacuum, at 0 K, with the film strained to the substrate. Indices are on the axes of each space group's standard setting. Each crystal was relaxed beforehand in r²SCAN+rVV10 in VASP. The learned potential PET-MAD ranked its faces and endings, and with D3 chose the arrangement, and but for magnetic metals and some other magnets set the film's thinning and inner displacements and each slab's far face, which DFT holds as they are. r²SCAN+rVV10 in our DFT code (PAW, 480 eV, dipole correction) relaxed up to 6 Å on each side of the interface, and the same atoms of each slab alone, for up to three pairs of endings. The values are those of the pair with the highest work of separation less the cost of its two cuts, which is the potential's less what the bare slabs gain in DFT. Band edges are those of the unstrained bulk crystals in HSE06, plus any spin–orbit shift from r²SCAN in VASP, lined up by the atoms' potentials in each slab's middle, and followed to the interface along any field there.", "check_against_measurements": {"summary": "The valence offsets were compared with published measurements on 103 pairs, whatever face was measured, and the conduction offsets on 40, many of them derived from measured gaps. They were 0.91 and 0.93 eV off (root mean square). Half of the valence offsets were within 0.38 eV, but 19 missed by over 1 eV, and the worst by 3.9 eV. Sorted afterwards, those with a face that is said to be made neutral by a partly filled plane, or with a warning of a field, did no better than predicting no change, and those with a gap of over 6 eV were about 1.2 eV off. The work and the dipole are unchecked. About a fifth of the library was added after this comparison: most of its magnets, ordered alloys and semimetals, every crystal of over 24 atoms, and those with Pr, Nd or a noble gas.", "properties": {"valence offset": {"bar": "missed, with a mean error in a change of 0.92 eV, against a bar of 0.35 and 1.76 for predicting no change", "least_change_taken_as_resolved": "0.95 eV"}, "conduction offset": {"bar": "missed, with a mean error in a change of 0.70 eV, against a bar of 0.35 and 1.42 for predicting no change", "least_change_taken_as_resolved": "0.95 eV"}}}, "warnings": ["HSE06 can miss a magnet's gap by over 1 eV. It makes those of iron(III)'s and chromium(III)'s oxides too wide, and those of manganese(II)'s compounds too narrow.", "Nothing tests how far the two crystals would react in time, or whether this interface could be grown. Other faces, endings or oxygen contents can give very different values."], "substrate": {"formula": "BN", "space_group": "P6_3/mmc", "lattice_lengths_A": [2.502, 2.502, 6.471], "face": "(0001)", "cells_in_the_ending": 1, "outer_planes_before_relaxing": "BN, BN at 3.2 Å", "on_the_relaxed_bare_face": "each element's outermost atom lies at a depth of 0.0 Å for B and 0.0 Å for N", "hse06_gap_eV": 5.52, "r2scan_rvv10_gap_without_spin_orbit_coupling_eV": 4.72, "spin_orbit_coupling_included": false, "bare_ionisation_energy_eV": 6.58, "bare_electron_affinity_eV": 1.07}, "film": {"formula": "MnF2", "space_group": "P4_2/mnm", "lattice_lengths_A": [4.835, 4.835, 3.29], "face": "(100)", "cells_in_the_ending": 1, "outer_planes_before_relaxing": "F, Mn at 0.9 Å, F at 1.9 Å, F at 2.4 Å", "on_the_relaxed_bare_face": "each element's outermost atom lies at a depth of 0.0 Å for F and 0.9 Å for Mn", "space_group_note": "The group is that without the spins. The cell was relaxed in a magnetic order of lower symmetry.", "note": "The lattice lengths are the unstrained crystal's, and the bare levels the strained film's.", "hse06_gap_eV": 4.82, "r2scan_rvv10_gap_without_spin_orbit_coupling_eV": 2.88, "spin_orbit_coupling_included": false, "bare_ionisation_energy_eV": 7.63, "bare_electron_affinity_eV": 2.81}, "fit": "4 cells of MnF₂(100) on 12 of BN(0001), with [010] along [11-20], in 65.1 Å² and 240 atoms; the film is strained by +3.5% and −1.2% in the plane and −1.3% along its normal", "values": {"valence_offset_eV": -0.87, "conduction_offset_eV": -1.56, "work_of_separation_J_per_m2": 0.24, "shortest_distance_across_A": 2.77, "interface_dipole_eV": 0.18, "alignment": "staggered (type II), with the lower conduction edge in MnF₂ and the higher valence edge in BN"}, "standard_errors": {}, "definitions": {"valence_offset_eV": "The film's valence edge less the substrate's.", "conduction_offset_eV": "The film's conduction edge less the substrate's.", "work_of_separation_J_per_m2": "The energy to part the interface into two relaxed slabs, with the film still strained.", "shortest_distance_across_A": "The shortest distance between an atom of the substrate and one of the film.", "interface_dipole_eV": "How far joining raises the film's levels against the substrate's, from where a common vacuum level puts them."}, "search": ["the learned potential PET-MAD, with D3's dispersion, relaxed 32 placings, and has a work of separation of 0.40 J/m² for this one", "BN ends, before relaxing and in one cell of its face, in BN, BN at 3.2 Å", "MnF₂ ends, before relaxing and in one cell of its face, in F, Mn at 0.9 Å, F at 1.9 Å, F at 2.4 Å", "the potential has no spin, and was given Zn in place of Mn", "in the search, magnetic MnF₂ kept its bulk's structure throughout"], "other_endings": [], "bonding": "shortest distance across 2.77 Å (F–B, the film's atom first); contacts within 1.17 times their covalent radii and 0.7 Å of both atoms' shortest: none", "magnetism": ["bulk MnF₂ is antiferromagnetic, with 4.6 µB on Mn, which came lowest from 7 collinear starts in VASP's r²SCAN before it was relaxed, by 15 meV for each magnetic atom; longer and non-collinear orders weren't tried, and the real crystal's may differ", "in our DFT code's spheres, which differ from VASP's, its magnetic atoms nearest the interface have 4.1 µB on Mn, against 4.1 µB on Mn at the bare face; inside the slab they have 4.2 µB on Mn", "MnF₂'s cells are counted as magnetic ones, and its slab's moments needn't cancel", "with spins started as in the bulk, the joined cell has 0.0 µB, and its parts 0.0"], "moments_of_the_structures_atoms_bohr_magnetons": [-0.0, -0.0, -0.0, -0.0, -0.0, -0.0, -0.0, 0.0, -0.0, -0.0, 0.0, 0.0, 0.0, -0.0, -0.0, 0.0, -0.0, -0.0, 0.0, 0.0, 0.0, 0.0, 0.0, 0.0, -0.0, -0.0, -0.0, 0.0, -0.0, 0.0, -0.0, -0.0, -0.0, 0.0, -0.0, 0.0, 0.0, -0.0, -0.0, -0.0, -0.0, -0.0, -0.0, 0.0, -0.0, 0.0, -0.0, 0.0, -0.0, -0.0, -0.0, 0.0, -0.0, -0.0, 0.0, 0.0, -0.0, 0.0, -0.0, 0.0, 0.0, -0.0, -0.0, 0.0, -0.0, -0.0, -0.0, 0.0, -0.0, 0.0, 0.0, 0.0, 0.0, -0.0, -0.0, 0.0, -0.0, 0.0, 0.0, -0.0, -0.0, 0.0, -0.0, 0.0, 0.0, -0.0, -0.0, -0.0, -0.0, -0.0, -0.0, 0.0, -0.0, 0.0, -0.0, 0.0, 0.0, 0.0, -0.0, 0.0, -0.0, -0.0, -0.0, 0.0, 0.0, 0.0, -0.0, 0.0, -0.0, -0.0, -0.0, 0.0, -0.0, 0.0, -0.0, -0.0, -0.0, 0.0, 0.0, 0.0, -0.0, -0.0, -0.0, 0.0, -0.0, 0.0, -0.0, 0.0, -0.0, 0.0, 0.0, 0.0, -0.0, -0.0, -0.0, 0.0, -0.0, -0.0, -0.0, 0.0, -0.0, 0.0, -0.0, 0.0, -0.07, -4.2, -0.02, 0.03, 4.22, 0.03, -0.03, -4.22, -0.03, 0.03, 4.22, 0.03, -0.03, -4.22, -0.03, 0.03, 4.22, 0.03, -0.03, -4.21, -0.02, 0.02, 4.08, 0.08, -0.07, -4.2, -0.02, 0.03, 4.22, 0.03, -0.03, -4.22, -0.03, 0.03, 4.22, 0.03, -0.03, -4.22, -0.03, 0.03, 4.22, 0.03, -0.03, -4.21, -0.02, 0.02, 4.08, 0.08, -0.07, -4.2, -0.02, 0.03, 4.22, 0.03, -0.03, -4.22, -0.03, 0.03, 4.22, 0.03, -0.03, -4.22, -0.03, 0.03, 4.22, 0.03, -0.03, -4.2, -0.02, 0.02, 4.08, 0.09, -0.07, -4.2, -0.02, 0.03, 4.22, 0.03, -0.03, -4.22, -0.03, 0.03, 4.22, 0.03, -0.03, -4.22, -0.03, 0.03, 4.22, 0.03, -0.03, -4.2, -0.02, 0.02, 4.08, 0.09], "structure": {"cell_A": [[-5.005, 0.0, 0.0], [0.0, -13.002, 0.0], [0.0, 0.0, 51.2]], "symbols": "B N B N B N B N B N B N B N B N B N B N B N B N B N B N B N B N B N B N B N B N B N B N B N B N B N B N B N B N B N B N B N B N B N B N B N B N B N B N B N B N B N B N B N B N B N B N B N B N B N B N B N B N B N B N B N B N B N B N B N B N B N B N B N B N B N B N B N B N B N B N B N B N F Mn F F Mn F F Mn F F Mn F F Mn F F Mn F F Mn F F Mn F F Mn F F Mn F F Mn F F Mn F F Mn F F Mn F F Mn F F Mn F F Mn F F Mn F F Mn F F Mn F F Mn F F Mn F F Mn F F Mn F F Mn F F Mn F F Mn F F Mn F F Mn F F Mn F F Mn F F Mn F", "substrate_atoms": 144, "positions_from_the_learned_potential_A": [[-3.74, -9.39, 6.63], [-2.49, -10.11, 6.63], [-2.51, -10.12, 9.95], [-3.76, -9.4, 9.95], [-3.75, -9.39, 13.32], [-2.5, -10.11, 13.32], [-2.5, -10.11, 16.56], [-3.75, -9.39, 16.56], [-3.76, -9.39, 19.92], [-2.5, -10.11, 19.92], [-2.53, -10.12, 23.26], [-3.78, -9.4, 23.24], [-1.23, -9.39, 6.63], [-4.99, -10.11, 6.63], [-0.01, -10.12, 9.95], [-1.26, -9.4, 9.95], [-1.25, -9.39, 13.32], [-0.0, -10.11, 13.32], [-0.0, -10.11, 16.56], [-1.25, -9.39, 16.56], [-1.25, -9.39, 19.92], [-0.0, -10.11, 19.92], [-0.03, -10.12, 23.26], [-1.28, -9.4, 23.22], [-2.49, -7.22, 6.63], [-1.23, -7.95, 6.63], [-1.26, -7.96, 9.95], [-2.51, -7.23, 9.95], [-2.5, -7.22, 13.32], [-1.25, -7.95, 13.32], [-1.25, -7.95, 16.56], [-2.5, -7.22, 16.56], [-2.5, -7.23, 19.92], [-1.25, -7.95, 19.92], [-1.28, -7.95, 23.22], [-2.53, -7.23, 23.17], [-3.74, -5.06, 6.63], [-2.49, -5.78, 6.63], [-2.51, -5.79, 9.95], [-3.76, -5.07, 9.95], [-3.75, -5.06, 13.32], [-2.5, -5.78, 13.32], [-2.5, -5.78, 16.56], [-3.75, -5.06, 16.56], [-3.76, -5.06, 19.92], [-2.5, -5.78, 19.92], [-2.53, -5.79, 23.23], [-3.78, -5.06, 23.25], [-4.99, -7.22, 6.63], [-3.74, -7.95, 6.63], [-3.76, -7.96, 9.95], [-0.01, -7.23, 9.95], [-0.0, -7.22, 13.32], [-3.75, -7.95, 13.32], [-3.75, -7.95, 16.56], [-0.0, -7.22, 16.56], [-0.0, -7.22, 19.92], [-3.76, -7.95, 19.91], [-3.78, -7.95, 23.21], [-0.03, -7.23, 23.24], [-1.23, -5.06, 6.63], [-4.99, -5.78, 6.63], [-0.01, -5.79, 9.95], [-1.26, -5.07, 9.95], [-1.25, -5.06, 13.32], [-0.0, -5.78, 13.32], [-0.0, -5.78, 16.56], [-1.25, -5.06, 16.56], [-1.25, -5.06, 19.92], [-0.0, -5.78, 19.92], [-0.03, -5.79, 23.25], [-1.28, -5.06, 23.24], [-2.49, -2.89, 6.63], [-1.23, -3.61, 6.63], [-1.26, -3.62, 9.95], [-2.51, -2.9, 9.95], [-2.5, -2.89, 13.32], [-1.25, -3.61, 13.32], [-1.25, -3.61, 16.56], [-2.5, -2.89, 16.56], [-2.5, -2.89, 19.92], [-1.25, -3.61, 19.91], [-1.28, -3.62, 23.23], [-2.53, -2.89, 23.17], [-3.74, -0.72, 6.63], [-2.49, -1.44, 6.63], [-2.51, -1.45, 9.95], [-3.76, -0.73, 9.95], [-3.75, -0.72, 13.32], [-2.5, -1.44, 13.32], [-2.5, -1.44, 16.56], [-3.75, -0.72, 16.56], [-3.76, -0.72, 19.92], [-2.51, -1.45, 19.91], [-2.53, -1.45, 23.19], [-3.78, -0.73, 23.2], [-4.99, -2.89, 6.63], [-3.74, -3.61, 6.63], [-3.76, -3.62, 9.95], [-0.01, -2.9, 9.95], [-5.0, -2.89, 13.32], [-3.75, -3.61, 13.32], [-3.75, -3.61, 16.56], [-5.0, -2.89, 16.56], [-0.0, -2.89, 19.92], [-3.76, -3.61, 19.91], [-3.78, -3.62, 23.23], [-0.03, -2.9, 23.24], [-1.23, -0.72, 6.63], [-4.99, -1.44, 6.63], [-0.01, -1.45, 9.95], [-1.26, -0.73, 9.95], [-1.25, -0.72, 13.32], [-0.0, -1.44, 13.32], [-0.0, -1.44, 16.56], [-1.25, -0.72, 16.56], [-1.25, -0.72, 19.92], [-0.0, -1.45, 19.91], [-0.03, -1.45, 23.21], [-1.28, -0.73, 23.18], [-2.49, -11.56, 6.63], [-1.23, -12.28, 6.63], [-1.26, -12.29, 9.95], [-2.51, -11.57, 9.95], [-2.5, -11.56, 13.32], [-1.25, -12.28, 13.32], [-1.25, -12.28, 16.56], [-2.5, -11.56, 16.56], [-2.5, -11.56, 19.92], [-1.25, -12.28, 19.92], [-1.28, -12.29, 23.25], [-2.53, -11.57, 23.24], [-4.99, -11.56, 6.63], [-3.74, -12.28, 6.63], [-3.76, -12.29, 9.95], [-0.01, -11.57, 9.95], [-5.0, -11.56, 13.32], [-3.75, -12.28, 13.32], [-3.75, -12.28, 16.56], [-5.0, -11.56, 16.56], [-0.0, -11.56, 19.92], [-3.76, -12.28, 19.92], [-3.78, -12.29, 23.24], [-0.03, -11.57, 23.27], [-4.79, -8.37, 44.57], [-0.77, -9.99, 43.63], [-1.75, -8.37, 42.7], [-4.25, -9.99, 42.18], [-3.27, -8.37, 41.25], [-2.29, -9.99, 40.31], [-4.79, -8.37, 39.8], [-0.77, -9.99, 38.86], [-1.75, -8.37, 37.92], [-4.25, -9.99, 37.41], [-3.27, -8.37, 36.47], [-2.29, -9.99, 35.54], [-4.79, -8.37, 35.02], [-0.77, -9.99, 34.09], [-1.75, -8.37, 33.15], [-4.25, -9.99, 32.63], [-3.27, -8.37, 31.7], [-2.29, -9.99, 30.76], [-4.79, -8.37, 30.25], [-0.77, -9.99, 29.31], [-1.75, -8.37, 28.38], [-4.25, -9.99, 27.86], [-3.27, -8.37, 26.92], [-2.29, -9.99, 25.99], [-4.79, -11.62, 44.57], [-0.77, -0.24, 43.63], [-1.75, -11.62, 42.7], [-4.25, -0.24, 42.18], [-3.27, -11.62, 41.25], [-2.29, -0.24, 40.31], [-4.79, -11.62, 39.8], [-0.77, -0.24, 38.86], [-1.75, -11.62, 37.92], [-4.25, -0.24, 37.41], [-3.27, -11.62, 36.47], [-2.29, -0.24, 35.54], [-4.79, -11.62, 35.02], [-0.77, -0.24, 34.09], [-1.75, -11.62, 33.15], [-4.25, -0.24, 32.63], [-3.27, -11.62, 31.7], [-2.29, -0.24, 30.76], [-4.79, -11.62, 30.25], [-0.77, -0.24, 29.31], [-1.75, -11.62, 28.38], [-4.25, -0.24, 27.86], [-3.27, -11.62, 26.92], [-2.29, -0.24, 25.99], [-4.79, -1.86, 44.57], [-0.77, -3.49, 43.63], [-1.75, -1.86, 42.7], [-4.25, -3.49, 42.18], [-3.27, -1.86, 41.25], [-2.29, -3.49, 40.31], [-4.79, -1.86, 39.8], [-0.77, -3.49, 38.86], [-1.75, -1.86, 37.92], [-4.25, -3.49, 37.41], [-3.27, -1.86, 36.47], [-2.29, -3.49, 35.54], [-4.79, -1.86, 35.02], [-0.77, -3.49, 34.09], [-1.75, -1.86, 33.15], [-4.25, -3.49, 32.63], [-3.27, -1.86, 31.7], [-2.29, -3.49, 30.76], [-4.79, -1.86, 30.25], [-0.77, -3.49, 29.31], [-1.75, -1.86, 28.38], [-4.25, -3.49, 27.86], [-3.27, -1.86, 26.92], [-2.29, -3.49, 25.99], [-4.79, -5.12, 44.57], [-0.77, -6.74, 43.63], [-1.75, -5.12, 42.7], [-4.25, -6.74, 42.18], [-3.27, -5.12, 41.25], [-2.29, -6.74, 40.31], [-4.79, -5.12, 39.8], [-0.77, -6.74, 38.86], [-1.75, -5.12, 37.92], [-4.25, -6.74, 37.41], [-3.27, -5.12, 36.47], [-2.29, -6.74, 35.54], [-4.79, -5.12, 35.02], [-0.77, -6.74, 34.09], [-1.75, -5.12, 33.15], [-4.25, -6.74, 32.63], [-3.27, -5.12, 31.7], [-2.29, -6.74, 30.76], [-4.79, -5.12, 30.25], [-0.77, -6.74, 29.31], [-1.75, -5.12, 28.38], [-4.25, -6.74, 27.86], [-3.27, -5.12, 26.92], [-2.29, -6.74, 25.99]], "relaxed_positions_A": [[-3.74, -9.39, 6.63], [-2.49, -10.11, 6.63], [-2.51, -10.12, 9.95], [-3.76, -9.4, 9.95], [-3.75, -9.39, 13.32], [-2.5, -10.11, 13.32], [-2.5, -10.11, 16.56], [-3.75, -9.39, 16.56], [-3.76, -9.39, 19.86], [-2.51, -10.11, 19.86], [-2.52, -10.11, 23.19], [-3.77, -9.39, 23.19], [-1.23, -9.39, 6.63], [-4.99, -10.11, 6.63], [-0.01, -10.12, 9.95], [-1.26, -9.4, 9.95], [-1.25, -9.39, 13.32], [0.0, -10.11, 13.32], [0.0, -10.11, 16.56], [-1.25, -9.39, 16.56], [-1.26, -9.39, 19.86], [-0.01, -10.12, 19.86], [-0.02, -10.11, 23.19], [-1.27, -9.39, 23.17], [-2.49, -7.22, 6.63], [-1.23, -7.95, 6.63], [-1.26, -7.96, 9.95], [-2.51, -7.23, 9.95], [-2.5, -7.22, 13.32], [-1.25, -7.95, 13.32], [-1.25, -7.95, 16.56], [-2.5, -7.22, 16.56], [-2.51, -7.23, 19.86], [-1.26, -7.95, 19.85], [-1.27, -7.95, 23.16], [-2.52, -7.23, 23.13], [-3.74, -5.06, 6.63], [-2.49, -5.78, 6.63], [-2.51, -5.79, 9.95], [-3.76, -5.07, 9.95], [-3.75, -5.06, 13.32], [-2.5, -5.78, 13.32], [-2.5, -5.78, 16.56], [-3.75, -5.06, 16.56], [-3.76, -5.06, 19.85], [-2.51, -5.78, 19.85], [-2.52, -5.78, 23.18], [-3.77, -5.06, 23.22], [-4.99, -7.22, 6.63], [-3.74, -7.95, 6.63], [-3.76, -7.96, 9.95], [-0.01, -7.23, 9.95], [0.0, -7.22, 13.32], [-3.75, -7.95, 13.32], [-3.75, -7.95, 16.56], [0.0, -7.22, 16.56], [-0.01, -7.22, 19.86], [-3.76, -7.94, 19.86], [-3.77, -7.95, 23.16], [-0.02, -7.22, 23.18], [-1.23, -5.06, 6.63], [-4.99, -5.78, 6.63], [-0.01, -5.79, 9.95], [-1.26, -5.07, 9.95], [-1.25, -5.06, 13.32], [0.0, -5.78, 13.32], [0.0, -5.78, 16.56], [-1.25, -5.06, 16.56], [-1.26, -5.06, 19.85], [-0.01, -5.78, 19.86], [-0.02, -5.78, 23.2], [-1.27, -5.06, 23.19], [-2.49, -2.89, 6.63], [-1.23, -3.61, 6.63], [-1.26, -3.62, 9.95], [-2.51, -2.9, 9.95], [-2.5, -2.89, 13.32], [-1.25, -3.61, 13.32], [-1.25, -3.61, 16.56], [-2.5, -2.89, 16.56], [-2.51, -2.89, 19.85], [-1.26, -3.61, 19.85], [-1.27, -3.61, 23.18], [-2.52, -2.89, 23.14], [-3.74, -0.72, 6.63], [-2.49, -1.44, 6.63], [-2.51, -1.45, 9.95], [-3.76, -0.73, 9.95], [-3.75, -0.72, 13.32], [-2.5, -1.44, 13.32], [-2.5, -1.44, 16.56], [-3.75, -0.72, 16.56], [-3.76, -0.72, 19.86], [-2.51, -1.44, 19.85], [-2.52, -1.45, 23.15], [-3.77, -0.73, 23.17], [-4.99, -2.89, 6.63], [-3.74, -3.61, 6.63], [-3.76, -3.62, 9.95], [-0.01, -2.9, 9.95], [-5.0, -2.89, 13.32], [-3.75, -3.61, 13.32], [-3.75, -3.61, 16.56], [-5.0, -2.89, 16.56], [-0.01, -2.89, 19.85], [-3.76, -3.61, 19.85], [-3.77, -3.61, 23.19], [-0.02, -2.89, 23.19], [-1.23, -0.72, 6.63], [-4.99, -1.44, 6.63], [-0.01, -1.45, 9.95], [-1.26, -0.73, 9.95], [-1.25, -0.72, 13.32], [0.0, -1.44, 13.32], [0.0, -1.44, 16.56], [-1.25, -0.72, 16.56], [-1.26, -0.73, 19.86], [-0.01, -1.45, 19.85], [-0.02, -1.45, 23.16], [-1.27, -0.72, 23.15], [-2.49, -11.56, 6.63], [-1.23, -12.28, 6.63], [-1.26, -12.29, 9.95], [-2.51, -11.57, 9.95], [-2.5, -11.56, 13.32], [-1.25, -12.28, 13.32], [-1.25, -12.28, 16.56], [-2.5, -11.56, 16.56], [-2.51, -11.56, 19.86], [-1.26, -12.28, 19.86], [-1.27, -12.28, 23.19], [-2.52, -11.56, 23.19], [-4.99, -11.56, 6.63], [-3.74, -12.28, 6.63], [-3.76, -12.29, 9.95], [-0.01, -11.57, 9.95], [-5.0, -11.56, 13.32], [-3.75, -12.28, 13.32], [-3.75, -12.28, 16.56], [-5.0, -11.56, 16.56], [-0.01, -11.56, 19.86], [-3.76, -12.28, 19.86], [-3.77, -12.28, 23.19], [-0.02, -11.56, 23.22], [-4.75, -8.37, 44.49], [-0.72, -9.99, 43.56], [-1.7, -8.37, 42.62], [-4.21, -9.99, 42.11], [-3.22, -8.37, 41.17], [-2.24, -9.99, 40.23], [-4.75, -8.37, 39.72], [-0.72, -9.99, 38.78], [-1.7, -8.37, 37.85], [-4.21, -9.99, 37.33], [-3.22, -8.37, 36.4], [-2.24, -9.99, 35.46], [-4.75, -8.37, 34.94], [-0.72, -9.99, 34.01], [-1.7, -8.37, 33.07], [-4.21, -9.99, 32.56], [-3.22, -8.37, 31.62], [-2.21, -9.99, 30.71], [-4.71, -8.37, 30.14], [-0.73, -9.99, 29.24], [-1.78, -8.37, 28.38], [-4.34, -10.0, 27.68], [-3.19, -8.37, 26.86], [-2.44, -9.99, 25.96], [-4.75, -11.62, 44.49], [-0.72, -0.24, 43.56], [-1.7, -11.62, 42.62], [-4.21, -0.24, 42.11], [-3.22, -11.62, 41.17], [-2.24, -0.24, 40.23], [-4.75, -11.62, 39.72], [-0.72, -0.24, 38.78], [-1.7, -11.62, 37.85], [-4.21, -0.24, 37.33], [-3.22, -11.62, 36.4], [-2.24, -0.24, 35.46], [-4.75, -11.62, 34.94], [-0.72, -0.24, 34.01], [-1.7, -11.62, 33.07], [-4.21, -0.24, 32.56], [-3.22, -11.62, 31.62], [-2.21, -0.24, 30.72], [-4.71, -11.62, 30.14], [-0.73, -0.24, 29.24], [-1.78, -11.62, 28.37], [-4.34, -0.24, 27.68], [-3.19, -11.62, 26.85], [-2.43, -0.25, 25.96], [-4.75, -1.87, 44.49], [-0.72, -3.49, 43.56], [-1.7, -1.87, 42.62], [-4.21, -3.49, 42.11], [-3.22, -1.87, 41.17], [-2.24, -3.49, 40.23], [-4.75, -1.87, 39.72], [-0.72, -3.49, 38.78], [-1.7, -1.87, 37.85], [-4.21, -3.49, 37.33], [-3.22, -1.87, 36.4], [-2.24, -3.49, 35.46], [-4.75, -1.87, 34.94], [-0.72, -3.49, 34.01], [-1.7, -1.87, 33.07], [-4.21, -3.49, 32.56], [-3.22, -1.87, 31.62], [-2.21, -3.49, 30.71], [-4.71, -1.87, 30.14], [-0.73, -3.5, 29.24], [-1.78, -1.87, 28.38], [-4.35, -3.49, 27.68], [-3.19, -1.87, 26.86], [-2.42, -3.5, 25.98], [-4.75, -5.12, 44.49], [-0.72, -6.74, 43.56], [-1.7, -5.12, 42.62], [-4.21, -6.74, 42.11], [-3.22, -5.12, 41.17], [-2.24, -6.74, 40.23], [-4.75, -5.12, 39.72], [-0.72, -6.74, 38.78], [-1.7, -5.12, 37.85], [-4.21, -6.74, 37.33], [-3.22, -5.12, 36.4], [-2.24, -6.74, 35.46], [-4.75, -5.12, 34.94], [-0.72, -6.74, 34.01], [-1.7, -5.12, 33.07], [-4.21, -6.74, 32.56], [-3.22, -5.12, 31.62], [-2.21, -6.74, 30.72], [-4.71, -5.12, 30.14], [-0.73, -6.75, 29.24], [-1.79, -5.12, 28.39], [-4.35, -6.75, 27.68], [-3.2, -5.12, 26.86], [-2.42, -6.74, 25.98]], "largest_force_eV_per_A": 0.098}, "run_times": ["structure search with the learned potential PET-MAD and D3 (240 atoms): 634 s on 16 vCPUs (AMD EPYC).", "r²SCAN+rVV10 potentials and edges of a bulk crystal in our DFT code, 2 runs (4 to 6 atoms): 3 to 6 s each on 16 vCPUs (AMD EPYC).", "HSE06 band edges of a bulk crystal in our DFT code, 2 runs (4 to 6 atoms): 4 to 20 s each on 16 vCPUs (AMD EPYC, Intel Xeon).", "r²SCAN+rVV10 relaxation of a slab in our DFT code, 4 runs (96 to 240 atoms): 75 to 3,728 s each on 16 vCPUs (AMD EPYC, Intel Xeon).", "r²SCAN+rVV10 single point of a slab in our DFT code, 3 runs (96 to 240 atoms): 32 to 328 s each on 16 vCPUs (AMD EPYC, Intel Xeon)."]}